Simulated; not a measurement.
{"formula": "YAg2Al3", "space_group": "P6/mmm", "property": "Bader charges", "method": {"name": "r²SCAN, with Bader's analysis of the density", "program": "our DFT code", "known_error": "In our tests on over 100 crystals, our DFT code's and VASP's mean charges of an element differed by 0.01 e in the median, and by about 0.3 e at most, in perchlorates, where our DFT code's match a calculation with all the electrons."}, "notes": ["A Bader charge is not an oxidation state: in a salt it's usually smaller, and in an alloy it also counts how the atoms share the space.", "Our own script averages the atoms' charges, and gives any maximum of the density on a bond between two like atoms of a non-metal or metalloid to those atoms.", "Electrons between the atoms, as in an electride, count as an atom's unless the density has a maximum there."], "structure": {"cell": {"a": 5.453, "c": 4.343}, "sites": [["Y", "1a", 0, 0, 0], ["Ag", "2c", "1/3", "2/3", 0], ["Al", "3g", 0.5, 0, 0.5]], "relaxed_in": "r²SCAN", "starting_structure": "a guess, made by putting other elements into another crystal's structure, and relaxing or resizing it with learned potentials"}, "values": {"mean_charges_e": {"Y": 1.68, "Ag": -1.64, "Al": 0.53}, "mean_basin_volumes_Å3": {"Y": 16.9, "Ag": 24.4, "Al": 15.3}}, "ground_state": {"method": "r²SCAN", "program": "our DFT code", "energy_above_hull_meV_per_atom": 0, "magnetic_order": "none"}, "run_times": {"this_property": ["Our DFT code, r²SCAN single point with Bader charges (6 atoms, 972 k-points): 13 s on 4 vCPUs (AMD EPYC)."]}}